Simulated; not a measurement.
{"formula": "PdSnTe3", "space_group": "C2/m", "property": "orbital make-up of the electronic states", "method": {"name": "r²SCAN+rVV10, with Löwdin's projections of the states", "program": "our DFT code", "known_error": "In our tests on 61 crystals, our DFT code and VASP agreed within 0.05 eV on a centre and 1 point on a share nine times in ten, but another choice of orbitals often changes a share by 10 to 60% of itself, and typically moves a centre by 0.1 eV, or by 0.3 for an early metal's d and 0.7 for a metal's p."}, "notes": ["Our DFT code projects the states on free atoms' orbitals, made orthogonal by Löwdin's method, and our own script averages over energy, so counts and shares are approximate.", "A shell's centre is the mean energy of the middle 80% of its filled states, over all its element's atoms, and its marks are the means around their 10% and 90% points. Its count includes its share of the bonds, so a formally empty shell has one too.", "Energies are from the valence-band top, and states are counted down to −12 eV, or −17 for Sn 5s, Sn 5p, Te 5s and Te 5p. A shell may have gaps between its marks, so its centre is a mean and needn't be a level. Weight in a distant band can pull a mark far out, and the centre too.", "The shares of the highest filled and the lowest empty state are means over any states that are degenerate with them. Those within 0.3 eV can differ, since a flatter band nearby can outweigh that state.", "The rest of the states lies in shells that aren't named, such as most elements' outer s, or in no orbital, as between the atoms. Most metals' empty p shells aren't projected on, so their neighbours' counts and shares take in part of that weight.", "These states are calculated without spin–orbit coupling, which would split Sn 5p and Te 5p.", "The remaining notes are on the crystal's structure and ground state.", "Without spin–orbit coupling, a narrow gap in r²SCAN+rVV10 of a compound of Sb, Te, Hg or Tl can be too wide as well as too narrow."], "values": {"filled_shells": {"Pd 4d": {"electrons_per_atom": 9.3, "centre_eV": -2.8, "lower_mark_eV": -4.6, "upper_mark_eV": -1.5}, "Sn 5s": {"electrons_per_atom": 1.4, "centre_eV": -8.15, "lower_mark_eV": -12.3, "upper_mark_eV": -4.8}, "Sn 5p": {"electrons_per_atom": 2.3, "centre_eV": null, "lower_mark_eV": null, "upper_mark_eV": -1.7}, "Te 5s": {"electrons_per_atom": 1.8, "centre_eV": -11.28, "lower_mark_eV": -12.4, "upper_mark_eV": -6.3}, "Te 5p": {"electrons_per_atom": 4.2, "centre_eV": -2.77, "lower_mark_eV": -5.5, "upper_mark_eV": -0.8}}, "shares_within_0.3_eV_of_the_valence_band_top_percent": {"Te 5p": 90, "Pd 4d": 6, "Sn 5p": 1, "Te 5s": 1, "the rest": 2}, "shares_within_0.3_eV_of_the_conduction_band_bottom_percent": {"Te 5p": 54, "Sn 5s": 17, "Pd 4d": 14, "Sn 5p": 6, "Te 5s": 5, "the rest": 5}, "shares_of_the_highest_filled_state_percent": {"Te 5p": 86, "Pd 4d": 11, "Sn 5s": 1, "the rest": 2}, "shares_of_the_lowest_empty_state_percent": {"Te 5p": 50, "Sn 5s": 19, "Pd 4d": 14, "Sn 5p": 7, "Te 5s": 5, "the rest": 5}}, "structure": {"cell": {"a": 16.55, "b": 4.036, "c": 10.123, "beta": 105.5}, "sites": [["Pd", "4i", 0.1273, 0, 0.4713], ["Sn", "4i", 0.4112, 0, 0.193], ["Te", "4i", 0.1332, 0, 0.9965], ["Te", "4i", 0.3052, 0, 0.3662], ["Te", "4i", 0.4148, 0, 0.7004]], "relaxed_in": "r²SCAN+rVV10", "starting_structure": "a guess, made by putting other elements into a known structure and scaling its cell"}, "ground_state": {"method": "r²SCAN+rVV10", "program": "our DFT code", "energy_above_hull_meV_per_atom": 119, "magnetic_order": "none"}, "notes_on_the_results": {"notes": ["Part of Sn 5p lies far down, among the s bands, which pull its lower mark down to −11.4 eV, and can pull its centre too, which comes out at −4.45 eV, so neither is given as a value."]}, "run_times": {"this_property": ["Our DFT code, r²SCAN+rVV10 single point with density of states (10 atoms, 192 k-points, 1,176-point k-mesh for the density of states): 45 s on 16 vCPUs (AMD EPYC)."]}}